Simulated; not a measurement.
{"formula": "Fr2PdP", "space_group": "Amm2", "property": "plasma frequency and Fermi velocity", "method": {"name": "r²SCAN+rVV10", "program": "The DFT code and BoltzTraP2 26.3.1", "known_error": "In our tests on 28 metals, its plasma frequencies missed the measured ones by 13% in the median and were mostly too high, most of all in the magnets Fe and FeSn, at 1.7 and 2.6 times the measured."}, "notes": ["BoltzTraP2 interpolated the bands from 2088 irreducible k-points. The sums over the Fermi surface are at 300 K, without spin–orbit coupling. The plasma frequency is Drude's, unscreened. All electrons are taken to have one mean free path λ, which isn't calculated. Correlations that make electrons heavier are left out.", "These are the figures of the magnetic order that is given, and can change much with that order.", "The remaining notes are on the crystal's structure and ground state.", "Nearly all the compounds of Fr from which the hull is built are copies of like elements' compounds, so a missing competing phase is likelier than usual."], "caution": "Some of these results are doubtful; see the notes after them.", "structure": {"cell": {"a": 6.876, "b": 11.159, "c": 7.426}, "sites": [["Fr", "4d", 0, 0.1691, 0], ["Fr", "4e", 0.5, 0.1743, 0.3165], ["Pd", "4c", 0.2909, 0, 0.6596], ["P", "2a", 0, 0, 0.5142], ["P", "2b", 0.5, 0, 0.9019]], "relaxed_in": "r²SCAN+rVV10", "starting_structure": "a guess, made by putting other elements into another crystal's structure, with its cell estimated from like compounds, by learned potentials and a fit to DFT's volumes"}, "values": {"plasma_frequency_eV": 1.83, "rms_fermi_velocity_1e5_m_per_s": 3.51, "resistivity_times_mean_free_path_1e-16_ohm_m2": 55.4, "lowest_plasma_frequency_eV": 0.2, "highest_plasma_frequency_eV": 3.15, "resistivity_times_mean_free_path_along_best_axis_1e-16_ohm_m2": 18.7, "resistivity_times_mean_free_path_along_worst_axis_1e-16_ohm_m2": null}, "ground_state": {"method": "r²SCAN+rVV10", "program": "dft", "energy_above_hull_meV_per_atom": 13, "magnetic_order": "antiferromagnetic"}, "notes_on_the_results": {"notes": ["The plasma frequency is 3.15 eV along a, 0.25 along b and 0.20 along c, with a root mean square of 1.83. On their own k-mesh, these sums have 0.37 states per eV and atom at the Fermi level.", "The resistivity times λ is 18.7 × 10⁻¹⁶ Ω m² along a, 2200 along b and 3700 along c, with a harmonic mean of 55.4. A product of over 999 isn't given as a value, since it is only rough, and the k-mesh's noise can make it far too low.", "A plasma frequency under 0.2 eV may be mostly the k-mesh's noise.", "Its free electrons move almost only along one direction. Such a metal often opens a gap by a Peierls distortion, which needs a larger cell or less symmetry than the relaxation allows.", "The remaining notes are on the crystal's structure and ground state.", "DFT often gives a metal weak moments that the real one lacks, so this one's may not be real."]}, "run_times": {"this_property": ["r²SCAN+rVV10 single point with band energies, 13 runs (16 atoms, 192 k-points, spin-polarised): from 5.2 min (bands at 45 k-points) to 30 min (bands at 522 k-points) on 16 vCPUs (Intel Xeon), summing to 3.4 h.", "BoltzTraP2, band interpolation and Boltzmann transport, 5 runs (16 atoms): from 2 s (10 bands, 45 irreducible k-points) to 18 s (10 bands, 2,088 irreducible k-points) on 4 vCPUs, summing to 29 s.", "Together these used 55 vCPU-hours."]}}